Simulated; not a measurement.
{"formula": "SrBiCuS3", "space_group": "Pnma", "property": "Bader charges", "method": {"name": "r²SCAN, with Bader's analysis of the density", "program": "our DFT code", "known_error": "In our tests on over 100 crystals, our DFT code's and VASP's mean charges of an element differed by 0.01 e in the median, and by about 0.3 e at most, in perchlorates, where our DFT code's match a calculation with all the electrons."}, "notes": ["Sites are numbered by element in the order of the structure's list, and are given only where an element's atoms differ by 0.05 e or more.", "A Bader charge is not an oxidation state: in a salt it's usually smaller, and in an alloy it also counts how the atoms share the space.", "Our own script averages the atoms' charges, and gives any maximum of the density on a bond between two like atoms of a non-metal or metalloid to those atoms.", "The values leave out spin–orbit coupling.", "The remaining notes are on the crystal's structure and ground state.", "r²SCAN puts Cu's and Ag's filled d levels too high, so such a compound's gap is typically 0.6 to 1.1 eV too narrow, and can close.", "With spin–orbit coupling a gap in r²SCAN is usually too narrow, so it needn't be nearer the real one than the gap without."], "values": {"mean_charges_e": {"Sr": 1.53, "Bi": 1.39, "Cu": 0.42, "S": -1.11}, "charges_of_unlike_sites_e": {"S1": -1.09, "S2": -1.07, "S3": -1.18}, "mean_basin_volumes_Å3": {"Sr": 18.4, "Bi": 22.4, "Cu": 13.9, "S": 26.7}}, "structure": {"cell": {"a": 11.722, "b": 4.022, "c": 11.429}, "sites": [["Sr", "4c", 0.1771, 0.25, 0.0048], ["Bi", "4c", 0.4824, 0.25, 0.8135], ["Cu", "4c", 0.2676, 0.25, 0.2831], ["S", "4c", 0.1261, 0.25, 0.443], ["S", "4c", 0.2869, 0.25, 0.6989], ["S", "4c", 0.4515, 0.25, 0.354]], "relaxed_in": "r²SCAN", "starting_structure": "a guess, made by putting other elements into another crystal's structure, and relaxing or resizing it with learned potentials"}, "ground_state": {"method": "r²SCAN", "program": "our DFT code", "energy_above_hull_meV_per_atom": 0, "magnetic_order": "none"}, "run_times": {"this_property": ["Our DFT code, r²SCAN single point with Bader charges (24 atoms, 84 k-points): 20 s on 16 vCPUs (AMD EPYC)."]}}